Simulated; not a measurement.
{"formula": "Cs3AsO3S", "space_group": "P2_1/m", "property": "orbital make-up of the electronic states", "method": {"name": "r²SCAN+rVV10, with Löwdin's projections of the states", "program": "our DFT code", "known_error": "In our tests on 61 crystals, our DFT code and VASP agreed within 0.05 eV on a centre and 1 point on a share nine times in ten, but another choice of orbitals often changes a share by 10 to 60% of itself, and typically moves a centre by 0.1 eV, or by 0.3 for an early metal's d and 0.7 for a metal's p."}, "notes": ["Our DFT code projects the states on free atoms' orbitals, made orthogonal by Löwdin's method, and our own script averages over energy, so counts and shares are approximate.", "A shell's centre is the mean energy of the middle 80% of its filled states, over all its element's atoms, and its marks are the means around their 10% and 90% points. Its count includes its share of the bonds, so a formally empty shell has one too.", "Energies are from the valence-band top, and states are counted down to −12 eV, or −17 for Cs 5p and As 4s. A shell may have gaps between its marks, so its centre is a mean and needn't be a level. Weight in a distant band can pull a mark far out, and the centre too.", "The shares of the highest filled and the lowest empty state are means over any states that are degenerate with them. Those within 0.3 eV can differ, since a flatter band nearby can outweigh that state.", "The empty d shell of Cs isn't projected on, so the other atoms' shares take in part of that weight.", "These states are calculated without spin–orbit coupling, which would split Cs 5p.", "The remaining notes are on the crystal's structure and ground state.", "The gap in r²SCAN+rVV10 is typically 20 to 30% too narrow, by our tests."], "caution": "Some of these results are doubtful; see the notes after them.", "structure": {"cell": {"a": 6.778, "b": 6.322, "c": 9.532, "beta": 98.47}, "sites": [["Cs", "2e", 0.1747, 0.25, 0.0279], ["Cs", "2e", 0.2367, 0.25, 0.5096], ["Cs", "2e", 0.7019, 0.25, 0.2413], ["As", "2e", 0.8139, 0.25, 0.7112], ["O", "2e", 0.7023, 0.25, 0.5406], ["O", "4f", 0.0411, 0.532, 0.2556], ["S", "2e", 0.5891, 0.25, 0.8551]], "relaxed_in": "r²SCAN+rVV10", "starting_structure": "a guess, made by putting other elements into another crystal's structure, and relaxing or resizing it with learned potentials"}, "values": {"filled_shells": {"Cs 5p": {"electrons_per_atom": 5.9, "centre_eV": -7.04, "lower_mark_eV": -7.8, "upper_mark_eV": -6.3}, "As 4s": {"electrons_per_atom": 0.6, "centre_eV": -8.19, "lower_mark_eV": -11.8, "upper_mark_eV": -6.5}, "As 4p": {"electrons_per_atom": 1.6, "centre_eV": -4.69, "lower_mark_eV": -11.6, "upper_mark_eV": -3.5}, "O 2p": {"electrons_per_atom": 5.1, "centre_eV": -1.75, "lower_mark_eV": -4.9, "upper_mark_eV": -0.5}, "S 3p": {"electrons_per_atom": 5.0, "centre_eV": -0.82, "lower_mark_eV": -4.3, "upper_mark_eV": -0.1}}, "shares_within_0.3_eV_of_the_valence_band_top_percent": {"S 3p": 68, "O 2p": 28, "the rest": 4}, "shares_within_0.3_eV_of_the_conduction_band_bottom_percent": {"As 4s": 14, "O 2p": 14, "S 3p": 12, "As 4p": 2, "the rest": 58}, "shares_of_the_highest_filled_state_percent": {"S 3p": 73, "O 2p": 24, "the rest": 3}, "shares_of_the_lowest_empty_state_percent": {"O 2p": 10, "As 4s": 8, "S 3p": 8, "As 4p": 1, "the rest": 73}}, "ground_state": {"method": "r²SCAN+rVV10", "program": "our DFT code", "energy_above_hull_meV_per_atom": 0, "magnetic_order": "none"}, "notes_on_the_results": {"notes": ["What a shell has below the lowest energy that is counted, as in the 2s bands of N, O and F, is left out, so its count can be short. That limit may run through a band here, so the marks and centres of As 4p may depend on it.", "The highest energy at which Cs 5p holds most of the states is −6.33 eV, and the next band begins 2.35 eV above that.", "The rest of the states lies in shells that aren't named, such as most elements' outer s, or in no orbital, as between the atoms. At the conduction-band bottom it is so large that the named shells are a poor description. Most metals' empty p shells aren't projected on, so their neighbours' counts and shares take in part of that weight."]}, "run_times": {"this_property": ["Our DFT code, r²SCAN+rVV10 single point with density of states (16 atoms, 48 k-points, 486-point k-mesh for the density of states): 57 s on 16 vCPUs (Intel Xeon)."]}}